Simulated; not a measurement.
{"material": "Fm-3m ErSb(100) on F-43m NdPdBi(100)", "family": "metals on semiconductors and insulators", "design": {"substrate": "NdPdBi", "film": "ErSb", "fit": 1}, "method": "One abrupt interface between two stoichiometric slabs in vacuum, at 0 K, with the film strained to the substrate. Indices are on the axes of each space group's standard setting. Each crystal was relaxed beforehand in r²SCAN+rVV10 in VASP. The learned potential PET-MAD ranked its faces and endings, and with D3 chose the arrangement, and but for magnetic metals and some other magnets set the film's thinning and inner displacements and each slab's far face, which DFT holds as they are. r²SCAN+rVV10 in our DFT code (PAW, 480 eV, dipole correction) relaxed up to 6 Å on each side of the interface, and the same atoms of each slab alone, for up to three pairs of endings. The values are those of the pair with the highest work of separation less the cost of its two cuts, which is the potential's less what the bare slabs gain in DFT. Band edges are those of the unstrained bulk crystals in HSE06, plus any spin–orbit shift from r²SCAN in VASP, lined up by the atoms' potentials in each slab's middle, and followed to the interface along any field there.", "check_against_measurements": {"summary": "The barriers were compared with published measurements on 249 pairs, whatever face was measured and with a pair's two barriers related by its measured gap, and were 0.45 eV off for electrons and 0.53 for holes (root mean square), with the largest misses on wide gaps. Their differences between two substrates under one metal beat predicting none, though for electrons only narrowly without the gaps of over 5 eV, but those between two metals on one substrate didn't: they were 0.44 eV off against 0.38, though 70% of those measured at 0.2 eV or more had the right sign. The works were compared with those of 62 pairs, mostly from liquid drops on ceramics or glass and then raised by 28% (the median by which the solid metals' calculated surface energies exceed their liquids' measured surface tensions), and were 0.76 J/m² too high on average, most of all on nitrides, SiC and diamond, and their differences were worse than predicting none (1.04 against 0.54 J/m²). The dipole is unchecked. Where two metals' barriers were calculated to differ by 0.65 eV or more, the measured difference was typically a third of that, so a ranking of metals is the calculation's, and may not hold in real contacts. The 25 electron barriers that were calculated at 0.6 eV or less, with 1.5 eV or more for holes, were 0.5 eV too low on average. About a fifth of the library was added after this comparison: most of its magnets, ordered alloys and semimetals, every crystal of over 24 atoms, and those with Pr, Nd or a noble gas. Eleven electron barriers with those metals, seven of them Cr's, were then 0.77 eV off, or 0.43 without Cr on BN, which was 2.2 eV too low. Three more were stopped unfinished.", "properties": {"electron barrier": {"bar": "missed, with an error in a change of substrate of 0.63 eV, against a bar of 0.40 and 1.31 for predicting no change", "least_change_taken_as_resolved": "0.65 eV"}, "hole barrier": {"bar": "missed, with an error in a change of substrate of 0.80 eV, against a bar of 0.40 and 1.71 for predicting no change", "least_change_taken_as_resolved": "0.8 eV"}}, "failed": {"a barrier's change between two metals on one substrate": "an error of 0.44 eV, against a bar of 0.40 and 0.38 for predicting no change", "work of separation": "an error in a change of 1.04 J/m², against a bar of 0.45 and 0.54 for predicting no change"}}, "known_limit": "Against measurements of liquid metals on crystals with a gap, this method's works of separation did worse than predicting no change. They are those of ideal, clean faces, and can be many times the measured ones, above all on diamond, SiC and nitrides. Where our DFT code holds a lanthanide's 4f shell in the core, it uses pslibrary's PAW files with an added f projector. That projector was set by agreement with VASP, so a repeat in VASP isn't wholly independent.", "warnings": ["Spin–orbit coupling may close or invert NdPdBi's gap, which these edges don't allow for, so they may be out by a few tenths of an eV.", "The 4f electrons of Nd and Er are held in the core, as for a trivalent atom, by pslibrary's PAW files with an added f projector that was set by agreement with VASP.", "In real NdPdBi, 4f levels can lie inside this gap, which may then be narrower, and neither code has them.", "Nothing tests how far the two crystals would react in time, or whether this interface could be grown. Other faces, endings or oxygen contents can give very different values."], "caution": "Some of these results are doubtful; see the notes after them.", "substrate": {"formula": "NdPdBi", "space_group": "F-43m", "lattice_lengths_A": [6.797, 6.797, 6.797], "face": "(100)", "cells_in_the_ending": 2, "outer_planes_before_relaxing": "Pd, Nd₂Bi₂ at 1.7 Å", "on_the_relaxed_bare_face": "each element's outermost atom lies at a depth of 0.0 Å for Pd, 1.2 Å for Bi and 1.3 Å for Nd", "hse06_gap_eV": 0.21, "r2scan_rvv10_gap_without_spin_orbit_coupling_eV": 0.22, "spin_orbit_coupling_included": true, "bare_ionisation_energy_eV": 3.64, "bare_electron_affinity_eV": 3.43}, "film": {"formula": "ErSb", "space_group": "Fm-3m", "lattice_lengths_A": [6.12, 6.12, 6.12], "face": "(100)", "cells_in_the_ending": 1, "outer_planes_before_relaxing": "ErSb, ErSb at 3.1 Å", "on_the_relaxed_bare_face": "each element's outermost atom lies at a depth of 0.0 Å for Sb and 0.3 Å for Er", "note": "The lattice lengths are the unstrained crystal's, and the bare levels the strained film's.", "bare_work_function_eV": 4.14}, "fit": "5 cells of ErSb(100) on 4 of NdPdBi(100), with [031] along [01-1], in 92.4 Å² and 124 atoms; the film is strained by −0.7% and −0.7% in the plane and +0.4% along its normal", "values": {"electron_barrier_eV": 0.4, "hole_barrier_eV": -0.18, "work_of_separation_J_per_m2": 1.29, "shortest_distance_across_A": 2.76, "interface_dipole_eV": 0.32}, "standard_errors": {"electron_barrier_eV": 0.2, "hole_barrier_eV": 0.2, "interface_dipole_eV": 0.2}, "definitions": {"electron_barrier_eV": "The substrate's conduction edge less the Fermi level.", "hole_barrier_eV": "The Fermi level less the substrate's valence edge.", "work_of_separation_J_per_m2": "The energy to part the interface into two relaxed slabs, with the film still strained.", "shortest_distance_across_A": "The shortest distance between an atom of the substrate and one of the film.", "interface_dipole_eV": "How far joining raises the film's levels against the substrate's, from where a common vacuum level puts them.", "standard_errors": "Rough allowances for tied endings, a field in a slab, charge in r²SCAN's bands or a semimetal's gap on the k-mesh. They aren't statistical, and leave out the method's own error."}, "search": ["the learned potential PET-MAD, with D3's dispersion, relaxed 32 placings, and has a work of separation of 1.27 J/m² for this one", "NdPdBi(100) is made neutral by a partly filled outer plane, and ends, before relaxing and in 2 cells of its face, in Pd, Nd₂Bi₂ at 1.7 Å", "ErSb ends, before relaxing and in one cell of its face, in ErSb, ErSb at 3.1 Å", "the potential has no spin, and was given La in place of Nd and Y in place of Er"], "other_endings": [], "bonding": "shortest distance across 2.76 Å (Sb–Pd, the film's atom first); contacts within 1.17 times their covalent radii and 0.7 Å of both atoms' shortest: Sb–Pd 4.3 per nm² at 2.76–2.77 Å, Er–Pd 4.3 per nm² at 2.88–2.94 Å, Sb–Nd 4.3 per nm² at 3.41–3.87 Å, Er–Nd 2.2 per nm² at 4.09–4.10 Å", "structure": {"cell_A": [[0.0, 9.612, 0.0], [-9.612, 0.0, 0.0], [0.0, 0.0, 48.0]], "symbols": "Pd Nd Bi Nd Bi Pd Pd Nd Bi Nd Bi Pd Pd Nd Bi Nd Bi Pd Pd Nd Bi Nd Bi Pd Pd Nd Bi Nd Bi Pd Pd Nd Bi Nd Bi Pd Pd Nd Bi Nd Bi Pd Pd Nd Bi Nd Bi Pd Pd Nd Bi Nd Bi Pd Pd Nd Bi Nd Bi Pd Pd Nd Bi Nd Bi Pd Pd Nd Bi Nd Bi Pd Pd Nd Bi Nd Bi Pd Pd Nd Bi Nd Bi Pd Er Sb Er Sb Er Sb Er Sb Er Sb Er Sb Er Sb Er Sb Er Sb Er Sb Er Sb Er Sb Er Sb Er Sb Er Sb Er Sb Er Sb Er Sb Er Sb Er Sb", "substrate_atoms": 84, "positions_from_the_learned_potential_A": [[-0.01, 2.41, 6.62], [-0.01, 9.59, 7.95], [-2.47, 2.41, 7.91], [-0.01, 4.85, 7.95], [-7.16, 2.41, 7.91], [-7.22, 4.81, 9.68], [-2.41, 4.81, 9.68], [-7.21, 2.41, 11.37], [-0.0, 4.81, 11.38], [-7.21, 7.21, 11.37], [-0.0, 0.0, 11.38], [-0.0, 2.4, 13.11], [-0.0, 7.21, 13.11], [-4.81, 4.81, 14.81], [-2.4, 2.4, 14.81], [0.0, 4.81, 14.81], [-2.4, 7.21, 14.81], [-7.21, 4.81, 16.51], [-2.4, 4.81, 16.51], [-7.21, 2.4, 18.21], [0.0, 4.81, 18.21], [-2.4, 2.4, 18.21], [0.0, 0.0, 18.21], [0.0, 2.4, 19.9], [-0.0, 7.21, 19.9], [-4.81, 4.81, 21.6], [-2.4, 2.4, 21.6], [0.0, 4.81, 21.6], [-7.21, 2.4, 21.6], [-7.21, 4.81, 23.3], [-2.4, 4.81, 23.3], [-2.38, 7.2, 25.03], [-9.59, 4.8, 25.06], [-2.42, 2.42, 25.02], [-0.02, 9.61, 25.05], [-0.05, 2.4, 26.76], [-9.59, 7.18, 26.76], [-0.13, 9.58, 28.54], [-2.48, 2.48, 28.42], [-9.39, 4.75, 28.59], [-7.27, 2.28, 28.37], [-2.39, 4.78, 30.11], [-4.81, 7.21, 6.62], [-4.81, 4.78, 7.95], [-7.28, 7.22, 7.91], [-4.81, 0.04, 7.95], [-2.35, 7.22, 7.91], [-2.41, 0.0, 9.68], [-7.21, 0.01, 9.68], [-2.41, 7.21, 11.37], [-4.81, 0.0, 11.38], [-2.4, 2.41, 11.37], [-4.81, 4.81, 11.38], [-4.81, 7.21, 13.11], [-4.81, 2.4, 13.11], [0.0, 0.0, 14.81], [-7.21, 7.21, 14.81], [-4.81, 0.0, 14.81], [-7.21, 2.4, 14.81], [-2.4, 9.61, 16.51], [-7.21, 0.0, 16.51], [-2.4, 7.21, 18.21], [-4.81, 0.0, 18.21], [-7.21, 7.21, 18.21], [-4.81, 4.81, 18.21], [-4.81, 7.21, 19.9], [-4.81, 2.4, 19.9], [0.0, 0.0, 21.6], [-7.21, 7.21, 21.6], [-4.81, 0.0, 21.6], [-2.4, 7.21, 21.6], [-2.4, 0.0, 23.3], [-7.21, 0.0, 23.3], [-7.23, 2.39, 25.03], [-4.78, 0.0, 25.05], [-7.19, 7.22, 25.03], [-4.82, 4.81, 25.06], [-4.74, 7.21, 26.76], [-4.83, 2.43, 26.74], [-5.02, 4.85, 28.59], [-7.14, 7.3, 28.37], [-4.68, 0.03, 28.53], [-2.33, 7.12, 28.44], [-7.2, 9.58, 30.06], [-7.2, 4.74, 41.1], [-0.47, 5.7, 41.38], [-0.46, 5.7, 38.19], [-7.19, 4.74, 38.1], [-7.19, 4.75, 35.0], [-0.46, 5.73, 35.16], [-0.48, 5.77, 32.21], [-7.19, 4.75, 31.69], [-3.35, 6.66, 41.1], [-6.23, 7.63, 41.38], [-6.23, 7.62, 38.19], [-3.35, 6.66, 38.1], [-3.36, 6.66, 35.04], [-6.24, 7.63, 35.06], [-6.28, 7.58, 31.99], [-3.42, 6.63, 31.87], [-5.27, 0.9, 41.1], [-8.15, 1.86, 41.38], [-8.15, 1.86, 38.19], [-5.27, 0.9, 38.1], [-5.27, 0.88, 35.01], [-8.14, 1.87, 35.07], [-8.11, 1.93, 32.0], [-5.23, 0.86, 31.8], [-1.43, 2.82, 41.1], [-4.31, 3.78, 41.38], [-4.31, 3.78, 38.19], [-1.43, 2.82, 38.1], [-1.41, 2.83, 35.03], [-4.31, 3.77, 35.15], [-4.29, 3.72, 32.19], [-1.35, 2.86, 31.83], [-9.12, 8.59, 41.1], [-2.39, 9.55, 41.38], [-2.39, 9.55, 38.19], [-9.12, 8.59, 38.1], [-9.1, 8.62, 35.01], [-2.38, 9.55, 35.06], [-2.39, 9.55, 32.04], [-9.16, 8.64, 31.8]], "relaxed_positions_A": [[-0.01, 2.41, 6.62], [-0.01, 9.59, 7.95], [-2.47, 2.41, 7.91], [-0.01, 4.85, 7.95], [-7.16, 2.41, 7.91], [-7.22, 4.81, 9.68], [-2.41, 4.81, 9.68], [-7.21, 2.41, 11.37], [-0.0, 4.81, 11.38], [-7.21, 7.21, 11.37], [-0.0, 0.0, 11.38], [0.0, 2.4, 13.11], [0.0, 7.21, 13.11], [-4.81, 4.81, 14.81], [-2.4, 2.4, 14.81], [0.0, 4.81, 14.81], [-2.4, 7.21, 14.81], [-7.21, 4.81, 16.51], [-2.4, 4.81, 16.51], [-7.21, 2.4, 18.21], [0.0, 4.81, 18.21], [-2.4, 2.4, 18.21], [0.0, 0.0, 18.21], [0.0, 2.4, 19.9], [0.0, 7.21, 19.9], [-4.81, 4.81, 21.6], [-2.4, 2.4, 21.6], [0.0, 4.81, 21.6], [-7.21, 2.4, 21.6], [-7.21, 4.81, 23.3], [-2.4, 4.81, 23.3], [-2.38, 7.2, 25.0], [-9.6, 4.8, 25.04], [-2.42, 2.41, 24.99], [-0.01, 9.6, 25.02], [-0.04, 2.39, 26.72], [-9.59, 7.18, 26.72], [-0.1, 9.58, 28.45], [-2.48, 2.42, 28.41], [-9.42, 4.74, 28.48], [-7.25, 2.33, 28.36], [-2.39, 4.78, 30.04], [-4.81, 7.21, 6.62], [-4.81, 4.78, 7.95], [-7.28, 7.22, 7.91], [-4.81, 0.04, 7.95], [-2.35, 7.22, 7.91], [-2.41, 0.0, 9.68], [-7.21, 0.01, 9.68], [-2.41, 7.21, 11.37], [-4.81, 0.0, 11.38], [-2.4, 2.41, 11.37], [-4.81, 4.81, 11.38], [-4.81, 7.21, 13.11], [-4.81, 2.4, 13.11], [0.0, 0.0, 14.81], [-7.21, 7.21, 14.81], [-4.81, 0.0, 14.81], [-7.21, 2.4, 14.81], [-2.4, 9.61, 16.51], [-7.21, 0.0, 16.51], [-2.4, 7.21, 18.21], [-4.81, 0.0, 18.21], [-7.21, 7.21, 18.21], [-4.81, 4.81, 18.21], [-4.81, 7.21, 19.9], [-4.81, 2.4, 19.9], [0.0, 0.0, 21.6], [-7.21, 7.21, 21.6], [-4.81, 0.0, 21.6], [-2.4, 7.21, 21.6], [-2.4, 0.0, 23.3], [-7.21, 0.0, 23.3], [-7.23, 2.39, 25.0], [-4.79, -0.0, 25.02], [-7.19, 7.22, 25.0], [-4.81, 4.8, 25.03], [-4.75, 7.2, 26.72], [-4.82, 2.41, 26.72], [-4.98, 4.84, 28.48], [-7.15, 7.25, 28.36], [-4.69, 0.0, 28.44], [-2.32, 7.16, 28.42], [-7.2, 9.59, 29.98], [-7.2, 4.77, 40.91], [-0.47, 5.73, 41.19], [-0.47, 5.73, 37.99], [-7.2, 4.77, 37.91], [-7.2, 4.77, 34.85], [-0.46, 5.75, 34.97], [-0.49, 5.81, 32.03], [-7.2, 4.77, 31.64], [-3.36, 6.69, 40.91], [-6.24, 7.65, 41.19], [-6.24, 7.65, 37.99], [-3.35, 6.69, 37.91], [-3.37, 6.68, 34.87], [-6.25, 7.65, 34.91], [-6.3, 7.58, 31.86], [-3.45, 6.65, 31.77], [-5.28, 0.92, 40.91], [-8.16, 1.88, 41.19], [-8.16, 1.88, 37.99], [-5.27, 0.92, 37.91], [-5.28, 0.89, 34.85], [-8.14, 1.89, 34.91], [-8.1, 1.96, 31.87], [-5.22, 0.87, 31.7], [-1.43, 2.84, 40.91], [-4.31, 3.8, 41.19], [-4.31, 3.8, 37.99], [-1.43, 2.84, 37.91], [-1.41, 2.85, 34.87], [-4.32, 3.78, 34.97], [-4.3, 3.73, 32.03], [-1.34, 2.89, 31.76], [-9.12, 8.61, 40.91], [-2.39, 9.57, 41.19], [-2.39, 9.57, 37.99], [-9.12, 8.61, 37.91], [-9.11, 8.64, 34.85], [-2.39, 9.57, 34.88], [-2.39, 9.57, 31.84], [-9.18, 8.67, 31.69]], "largest_force_eV_per_A": 0.023}, "notes_on_the_results": {"warnings": ["NdPdBi's bare levels, and so the dipole, are those of its partly filled plane, and may be far from a real surface's. So may the line-up, where the crystals hardly bond.", "The Fermi level has reached r²SCAN's own valence band, whose carriers hold it back, so the barriers are less sure. The edges are read just behind the relaxed atoms.", "A negative barrier's size isn't reliable, since the edges were corrected after the charge had settled, and the k-mesh misses the band's extremum. It means that there is little or no barrier, and that the other is about the gap.", "ErSb has few states at its Fermi level, which its faces, strain or doping can therefore move, and it's calculated without spin–orbit coupling."]}, "run_times": ["structure search with the learned potential PET-MAD and D3 (124 atoms): 105 s on 16 vCPUs (AMD EPYC).", "r²SCAN+rVV10 potentials and edges of a bulk crystal in our DFT code (3 atoms): 4 s on 16 vCPUs (AMD EPYC).", "HSE06 band edges of a bulk crystal in our DFT code (3 atoms): 20 s on 16 vCPUs (AMD EPYC).", "r²SCAN+rVV10 relaxation of a slab in our DFT code, 3 runs (40 to 124 atoms): 137 to 408 s each on 16 vCPUs (Intel Xeon).", "r²SCAN+rVV10 single point of a slab in our DFT code, 2 runs (84 to 124 atoms): 166 to 485 s each on 60 vCPUs (Intel Xeon).", "r²SCAN+rVV10 single point of a slab in our DFT code (40 atoms): 168 s on 16 vCPUs (Intel Xeon)."]}